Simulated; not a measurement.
{"series": "Wet etching by HO₂⁻, as an oxidant, with 2 further water molecules: Si–H, with H or SiH₃ on the centre", "what_changes": "the number of SiH₃ groups on the centre", "about": "These values are gathered from the members' own records, and the series may have further members that aren't given here. A pair of members is compared in the methods that have both. The methods disagree on it if two put it in opposite orders, each by more than any stated margin, and it's otherwise too close to tell if one is within that margin. Signs are counted likewise. A percentage is null where the mean size is within the margin. Agreement between methods doesn't show that they're right.", "quantities": [{"quantity": "the free-energy barrier at 25 °C, in kJ/mol, as the largest rise from the separate reactants, their complex or an intermediate", "methods_and_checks": ["Each cluster is a free molecule, whose name gives the bond that breaks after a dash, or as atoms 1 and 2 of its SMILES, and one step's rate isn't a film's etch rate. The functionals' values are def2-TZVPD single points by PySCF 2.15.1, in SMD water unless another continuum is named, on B3LYP-D4's structures, which a learned potential proposed, and with B3LYP-D4's vibrations. Any CCSD(T) is Psi4 1.11's DLPNO, with MP2's correction to the basis limit and ωB97M-V's solvation. The separate reactants are the cluster alone, and the etchant with its waters, each at 1 mol/L but for water, which is pure. Every method's barrier is along the path whose top is the lowest found by ωB97M-V, though it may start from a minimum beside that path, and every method's highest free energy is on that same path, which needn't be the lowest by the other methods. These calculations missed their check against measurements. ωB97M-V's barriers are 13 kJ/mol (17%) off on average for molecules in water, and order 49 of 53 clearly different pairs rightly, but its differences are about as far off as the measured ones are large. Against films' etch rates it's 27 kJ/mol (30%) off for Si, Ge and their compounds, and 44 (54%) too low for metals' oxides. It orders only 24 of 35 clear pairs of films rightly, and wrongly makes nitride faster than silica in dilute HF, and Ge slower than Si in H₂O₂.", "In our oxidations by peroxides, ωB97M-V is on average 14 kJ/mol (about 12% of the barrier) above CCSD(T) at 100 highest saddles whose O–O is over 1.7 Å, by up to 49, but on average level with it at 292 shorter ones. So a barrier with a long O–O is probably too high, and its choice between two mechanisms with unlike O–O lengths is unreliable.", "The products' complex is the lowest oxidised form that was found, which may lie further steps beyond the last saddle."], "members": [{"member": "SiH(SiH₃)₂–H", "note": "Oxidation in several steps.", "ωB97M-V": 87.5, "PBE0-D3(BJ)": 72.7, "r²SCAN-D4": 39.3, "LC-ωPBE-D3(BJ)": 112.2, "CCSD(T)": 73.9, "ωB97M-V in C-PCM": 77.4}, {"member": "Si(SiH₃)₃–H", "note": "Oxidation in several steps.", "ωB97M-V": 98.5, "PBE0-D3(BJ)": 81.4, "r²SCAN-D4": 45.8, "LC-ωPBE-D3(BJ)": 127.2, "CCSD(T)": 83.5, "ωB97M-V in C-PCM": 88.8}], "agreement": {"margin": 4.0, "all methods": {"on_each_member's_sign": {"agree": 2, "disagree": 0}, "on_each_pair's_order": {"agree": 1, "disagree": 0}}, "PBE0-D3(BJ) against ωB97M-V": {"on_each_member's_sign": {"agree": 2, "disagree": 0}, "on_each_pair's_order": {"agree": 1, "disagree": 0}, "mean_difference": -15.9, "mean_absolute_difference_as_percent_of_the_mean_size": 17.2, "mean_absolute_difference_in_changes_between_members_as_percent_of_their_mean_size": 20.9}, "r²SCAN-D4 against ωB97M-V": {"on_each_member's_sign": {"agree": 2, "disagree": 0}, "on_each_pair's_order": {"agree": 1, "disagree": 0}, "mean_difference": -50.5, "mean_absolute_difference_as_percent_of_the_mean_size": 54.2, "mean_absolute_difference_in_changes_between_members_as_percent_of_their_mean_size": 40.9}, "LC-ωPBE-D3(BJ) against ωB97M-V": {"on_each_member's_sign": {"agree": 2, "disagree": 0}, "on_each_pair's_order": {"agree": 1, "disagree": 0}, "mean_difference": 26.7, "mean_absolute_difference_as_percent_of_the_mean_size": 28.7, "mean_absolute_difference_in_changes_between_members_as_percent_of_their_mean_size": 36.4}, "CCSD(T) against ωB97M-V": {"on_each_member's_sign": {"agree": 2, "disagree": 0}, "on_each_pair's_order": {"agree": 1, "disagree": 0}, "mean_difference": -14.3, "mean_absolute_difference_as_percent_of_the_mean_size": 15.4, "mean_absolute_difference_in_changes_between_members_as_percent_of_their_mean_size": 12.7}, "ωB97M-V in C-PCM against ωB97M-V": {"on_each_member's_sign": {"agree": 2, "disagree": 0}, "on_each_pair's_order": {"agree": 1, "disagree": 0}, "mean_difference": -9.9, "mean_absolute_difference_as_percent_of_the_mean_size": 10.6, "mean_absolute_difference_in_changes_between_members_as_percent_of_their_mean_size": 3.6}}}, {"quantity": "the path's highest free energy above the separate reactants at 25 °C, in kJ/mol", "methods_and_checks": ["Each cluster is a free molecule, whose name gives the bond that breaks after a dash, or as atoms 1 and 2 of its SMILES, and one step's rate isn't a film's etch rate. The functionals' values are def2-TZVPD single points by PySCF 2.15.1, in SMD water unless another continuum is named, on B3LYP-D4's structures, which a learned potential proposed, and with B3LYP-D4's vibrations. Any CCSD(T) is Psi4 1.11's DLPNO, with MP2's correction to the basis limit and ωB97M-V's solvation. The separate reactants are the cluster alone, and the etchant with its waters, each at 1 mol/L but for water, which is pure. Every method's barrier is along the path whose top is the lowest found by ωB97M-V, though it may start from a minimum beside that path, and every method's highest free energy is on that same path, which needn't be the lowest by the other methods. These calculations missed their check against measurements. ωB97M-V's barriers are 13 kJ/mol (17%) off on average for molecules in water, and order 49 of 53 clearly different pairs rightly, but its differences are about as far off as the measured ones are large. Against films' etch rates it's 27 kJ/mol (30%) off for Si, Ge and their compounds, and 44 (54%) too low for metals' oxides. It orders only 24 of 35 clear pairs of films rightly, and wrongly makes nitride faster than silica in dilute HF, and Ge slower than Si in H₂O₂.", "In our oxidations by peroxides, ωB97M-V is on average 14 kJ/mol (about 12% of the barrier) above CCSD(T) at 100 highest saddles whose O–O is over 1.7 Å, by up to 49, but on average level with it at 292 shorter ones. So a barrier with a long O–O is probably too high, and its choice between two mechanisms with unlike O–O lengths is unreliable.", "The products' complex is the lowest oxidised form that was found, which may lie further steps beyond the last saddle."], "members": [{"member": "SiH(SiH₃)₂–H", "ωB97M-V": 87.5, "PBE0-D3(BJ)": 72.7, "r²SCAN-D4": 39.3, "LC-ωPBE-D3(BJ)": 112.2, "CCSD(T)": 73.9, "ωB97M-V in C-PCM": 77.4}, {"member": "Si(SiH₃)₃–H", "ωB97M-V": 98.5, "PBE0-D3(BJ)": 81.4, "r²SCAN-D4": 45.8, "LC-ωPBE-D3(BJ)": 127.2, "CCSD(T)": 83.5, "ωB97M-V in C-PCM": 88.8}], "agreement": {"margin": 4.0, "all methods": {"on_each_member's_sign": {"agree": 2, "disagree": 0}, "on_each_pair's_order": {"agree": 1, "disagree": 0}}, "PBE0-D3(BJ) against ωB97M-V": {"on_each_member's_sign": {"agree": 2, "disagree": 0}, "on_each_pair's_order": {"agree": 1, "disagree": 0}, "mean_difference": -15.9, "mean_absolute_difference_as_percent_of_the_mean_size": 17.2, "mean_absolute_difference_in_changes_between_members_as_percent_of_their_mean_size": 20.9}, "r²SCAN-D4 against ωB97M-V": {"on_each_member's_sign": {"agree": 2, "disagree": 0}, "on_each_pair's_order": {"agree": 1, "disagree": 0}, "mean_difference": -50.5, "mean_absolute_difference_as_percent_of_the_mean_size": 54.2, "mean_absolute_difference_in_changes_between_members_as_percent_of_their_mean_size": 40.9}, "LC-ωPBE-D3(BJ) against ωB97M-V": {"on_each_member's_sign": {"agree": 2, "disagree": 0}, "on_each_pair's_order": {"agree": 1, "disagree": 0}, "mean_difference": 26.7, "mean_absolute_difference_as_percent_of_the_mean_size": 28.7, "mean_absolute_difference_in_changes_between_members_as_percent_of_their_mean_size": 36.4}, "CCSD(T) against ωB97M-V": {"on_each_member's_sign": {"agree": 2, "disagree": 0}, "on_each_pair's_order": {"agree": 1, "disagree": 0}, "mean_difference": -14.3, "mean_absolute_difference_as_percent_of_the_mean_size": 15.4, "mean_absolute_difference_in_changes_between_members_as_percent_of_their_mean_size": 12.7}, "ωB97M-V in C-PCM against ωB97M-V": {"on_each_member's_sign": {"agree": 2, "disagree": 0}, "on_each_pair's_order": {"agree": 1, "disagree": 0}, "mean_difference": -9.9, "mean_absolute_difference_as_percent_of_the_mean_size": 10.6, "mean_absolute_difference_in_changes_between_members_as_percent_of_their_mean_size": 3.6}}}]}